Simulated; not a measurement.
{"series": "Paramagnetic pairs with La on a site of Hf in hafnon, HfSiO₄, at the charge -2", "what_changes": "its partner (a small v is a vacancy)", "about": "These values are gathered from the members' own records, and the series may have further members that aren't given here. A pair of members is compared in the methods that have both. The methods disagree on it if two put it in opposite orders, each by more than any stated margin, and it's otherwise too close to tell if one is within that margin. Signs are counted likewise. A percentage is null where the mean size is within the margin. Agreement between methods doesn't show that they're right.", "quantities": [{"quantity": "the principal hyperfine coupling of ¹⁷⁷Hf, for the shell and along the axis where it's largest in HSE06, in MHz", "methods_and_checks": ["These are calculated by DFT in VASP, in HSE06, a dielectric-dependent PBE0, r²SCAN and PBEsol, all at HSE06's static structure, with no spin–orbit coupling. Even in the hybrids, a small isotropic part can be off by tens of per cent or more for that reason, as each record's tests on radicals show. Each cell has one k-point. For the same spin density a coupling goes as 1/S. Against measured couplings, HSE06's median error in size was 7% for nuclei other than transition-metal guests' own, which passed our check, and 39% for those, which missed it: d³ and d⁵ ions were too small, and the d⁷ and d⁸ ions of Co, Ni and Cu too large."], "members": [{"member": "Si_Hf, S = 1/2", "HSE06": -1.68, "DD-PBE0": -1.7, "r²SCAN": -2.09, "PBEsol": -1.49}, {"member": "v_O, S = 1/2", "HSE06": 194.0, "DD-PBE0": 196.0, "r²SCAN": 192.0}]}, {"quantity": "the principal hyperfine coupling of ¹⁷O, for the shell and along the axis where it's largest in HSE06, in MHz", "methods_and_checks": ["These are calculated by DFT in VASP, in HSE06, a dielectric-dependent PBE0, r²SCAN and PBEsol, all at HSE06's static structure, with no spin–orbit coupling. Even in the hybrids, a small isotropic part can be off by tens of per cent or more for that reason, as each record's tests on radicals show. Each cell has one k-point. For the same spin density a coupling goes as 1/S. Against measured couplings, HSE06's median error in size was 7% for nuclei other than transition-metal guests' own, which passed our check, and 39% for those, which missed it: d³ and d⁵ ions were too small, and the d⁷ and d⁸ ions of Co, Ni and Cu too large."], "members": [{"member": "Si_Hf, S = 1/2", "HSE06": -92.9, "DD-PBE0": -93.4, "r²SCAN": -99.2, "PBEsol": -92.0}, {"member": "v_O, S = 1/2", "HSE06": -28.0, "DD-PBE0": -28.4, "r²SCAN": -28.5, "PBEsol": -25.8}], "agreement": {"margin": 1.0, "all methods": {"on_each_member's_sign": {"agree": 2, "disagree": 0}, "on_each_pair's_order": {"agree": 1, "disagree": 0}}, "DD-PBE0 against HSE06": {"on_each_member's_sign": {"agree": 2, "disagree": 0}, "on_each_pair's_order": {"agree": 1, "disagree": 0}, "mean_difference": -0.45, "mean_absolute_difference_as_percent_of_the_mean_size": 0.7, "mean_absolute_difference_in_changes_between_members_as_percent_of_their_mean_size": 0.2}, "r²SCAN against HSE06": {"on_each_member's_sign": {"agree": 2, "disagree": 0}, "on_each_pair's_order": {"agree": 1, "disagree": 0}, "mean_difference": -3.4, "mean_absolute_difference_as_percent_of_the_mean_size": 5.6, "mean_absolute_difference_in_changes_between_members_as_percent_of_their_mean_size": 8.9}, "PBEsol against HSE06": {"on_each_member's_sign": {"agree": 2, "disagree": 0}, "on_each_pair's_order": {"agree": 1, "disagree": 0}, "mean_difference": 1.55, "mean_absolute_difference_as_percent_of_the_mean_size": 2.6, "mean_absolute_difference_in_changes_between_members_as_percent_of_their_mean_size": 2.0}}}, {"quantity": "the principal hyperfine coupling of ²⁹Si, for the shell and along the axis where it's largest in HSE06, in MHz", "methods_and_checks": ["These are calculated by DFT in VASP, in HSE06, a dielectric-dependent PBE0, r²SCAN and PBEsol, all at HSE06's static structure, with no spin–orbit coupling. Even in the hybrids, a small isotropic part can be off by tens of per cent or more for that reason, as each record's tests on radicals show. Each cell has one k-point. For the same spin density a coupling goes as 1/S. Against measured couplings, HSE06's median error in size was 7% for nuclei other than transition-metal guests' own, which passed our check, and 39% for those, which missed it: d³ and d⁵ ions were too small, and the d⁷ and d⁸ ions of Co, Ni and Cu too large."], "members": [{"member": "Si_Hf, S = 1/2", "HSE06": -2580.0, "DD-PBE0": -2594.0, "r²SCAN": -2554.0, "PBEsol": -2440.0}, {"member": "v_O, S = 1/2", "HSE06": -104.0, "DD-PBE0": -105.0, "r²SCAN": -92.7, "PBEsol": -109.0}], "agreement": {"margin": 1.0, "all methods": {"on_each_member's_sign": {"agree": 2, "disagree": 0}, "on_each_pair's_order": {"agree": 1, "disagree": 0}}, "DD-PBE0 against HSE06": {"on_each_member's_sign": {"agree": 2, "disagree": 0}, "on_each_pair's_order": {"agree": 1, "disagree": 0}, "mean_difference": -7.5, "mean_absolute_difference_as_percent_of_the_mean_size": 0.6, "mean_absolute_difference_in_changes_between_members_as_percent_of_their_mean_size": 0.5}, "r²SCAN against HSE06": {"on_each_member's_sign": {"agree": 2, "disagree": 0}, "on_each_pair's_order": {"agree": 1, "disagree": 0}, "mean_difference": 18.6, "mean_absolute_difference_as_percent_of_the_mean_size": 1.4, "mean_absolute_difference_in_changes_between_members_as_percent_of_their_mean_size": 0.6}, "PBEsol against HSE06": {"on_each_member's_sign": {"agree": 2, "disagree": 0}, "on_each_pair's_order": {"agree": 1, "disagree": 0}, "mean_difference": 67.5, "mean_absolute_difference_as_percent_of_the_mean_size": 5.4, "mean_absolute_difference_in_changes_between_members_as_percent_of_their_mean_size": 5.9}}}]}